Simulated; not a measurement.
{"series": "The 180° wall on (21-30), an IDB* with a kink every 2½ cells, whose step moves those kinks, in AlN alloyed with Sc, in arrangement 1", "what_changes": "the share of its Al that is replaced", "about": "These values are gathered from the members' own records, and the series may have further members that aren't given here. A pair of members is compared in the methods that have both. The methods disagree on it if two put it in opposite orders, each by more than any stated margin, and it's otherwise too close to tell if one is within that margin. Signs are counted likewise. A percentage is null where the mean size is within the margin. Agreement between methods doesn't show that they're right.", "quantities": [{"quantity": "the wall's energy, in mJ/m²", "methods_and_checks": ["Plane-wave PAW DFT at 0 K in the DFT code. The structures are r²SCAN+rVV10's, and the other methods are single points on those, scaled to their own lattices. No directly measured wall energy was found to check these against."], "members": [{"member": "4.6%", "r²SCAN+rVV10": 264.0, "r²SCAN": 252.0, "PBEsol": 255.0, "LDA": 268.0, "HSE06": 253.0}, {"member": "8.3%", "r²SCAN+rVV10": 259.0, "r²SCAN": 247.0, "PBEsol": 248.0, "LDA": 261.0, "HSE06": 247.0}, {"member": "13.0%", "r²SCAN+rVV10": 251.0, "r²SCAN": 240.0, "PBEsol": 238.0, "LDA": 250.0, "HSE06": 239.0}, {"member": "16.7%", "r²SCAN+rVV10": 241.0, "r²SCAN": 230.0, "PBEsol": 228.0, "LDA": 240.0, "HSE06": 229.0}, {"member": "20.4%", "r²SCAN+rVV10": 230.0, "r²SCAN": 220.0, "PBEsol": 218.0, "LDA": 229.0, "HSE06": 218.0}, {"member": "25.0%", "r²SCAN+rVV10": 238.0, "r²SCAN": 227.0, "PBEsol": 223.0, "LDA": 235.0, "HSE06": 225.0}, {"member": "29.6%", "r²SCAN+rVV10": 232.0, "r²SCAN": 223.0, "PBEsol": 216.0, "LDA": 227.0, "HSE06": 220.0}, {"member": "33.3%", "r²SCAN+rVV10": 214.0, "r²SCAN": 206.0, "PBEsol": 200.0, "LDA": 210.0, "HSE06": 203.0}, {"member": "37.0%", "r²SCAN+rVV10": 199.0, "r²SCAN": 192.0, "PBEsol": 186.0, "LDA": 195.0, "HSE06": 189.0}, {"member": "41.7%", "r²SCAN+rVV10": 199.0, "r²SCAN": 193.0, "PBEsol": 186.0, "LDA": 195.0, "HSE06": 189.0}, {"member": "45.4%", "r²SCAN+rVV10": 201.0, "r²SCAN": 195.0, "PBEsol": 188.0, "LDA": 198.0, "HSE06": 191.0}, {"member": "50.0%", "r²SCAN+rVV10": 165.0, "r²SCAN": 161.0, "PBEsol": 155.0, "LDA": 162.0, "HSE06": 157.0}], "agreement": {"margin": 10.0, "all methods": {"on_each_member's_sign": {"agree": 12, "disagree": 0}, "on_each_pair's_order": {"agree": 54, "disagree": 0, "too_close_to_tell": 12}}, "r²SCAN against r²SCAN+rVV10": {"on_each_member's_sign": {"agree": 12, "disagree": 0}, "on_each_pair's_order": {"agree": 54, "disagree": 0, "too_close_to_tell": 12}, "mean_difference": -8.92, "mean_absolute_difference_as_percent_of_the_mean_size": 4.0, "mean_absolute_difference_in_changes_between_members_as_percent_of_their_mean_size": 9.1}, "PBEsol against r²SCAN+rVV10": {"on_each_member's_sign": {"agree": 12, "disagree": 0}, "on_each_pair's_order": {"agree": 54, "disagree": 0, "too_close_to_tell": 12}, "mean_difference": -12.7, "mean_absolute_difference_as_percent_of_the_mean_size": 5.6, "mean_absolute_difference_in_changes_between_members_as_percent_of_their_mean_size": 6.5}, "LDA against r²SCAN+rVV10": {"on_each_member's_sign": {"agree": 12, "disagree": 0}, "on_each_pair's_order": {"agree": 55, "disagree": 0, "too_close_to_tell": 11}, "mean_difference": -1.92, "mean_absolute_difference_as_percent_of_the_mean_size": 1.3, "mean_absolute_difference_in_changes_between_members_as_percent_of_their_mean_size": 8.6}, "HSE06 against r²SCAN+rVV10": {"on_each_member's_sign": {"agree": 12, "disagree": 0}, "on_each_pair's_order": {"agree": 55, "disagree": 0, "too_close_to_tell": 11}, "mean_difference": -11.1, "mean_absolute_difference_as_percent_of_the_mean_size": 4.9, "mean_absolute_difference_in_changes_between_members_as_percent_of_their_mean_size": 4.5}}}]}